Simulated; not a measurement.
{"property": "nucleation of a metal on a surface: a small cluster, flat against heaped", "metal": "Zn", "atoms": 2, "substrate": "bare AlN(10-10)", "series": ["Zn clusters on bare AlN(10-10), by the number of atoms", "Clusters of 2 atoms on bare AlN(10-10), by the metal", "Clusters of 2 Zn atoms, by the substrate"], "slab": "The slab was cut from the bulk crystal, with 4 bilayers and a bare, relaxed back. The lowest 2 are held. Its cell has 96 atoms.", "method": "Plane-wave PAW DFT, with a dipole correction, a 2×2 k-mesh and 0.03 eV of Gaussian smearing, from which the energies are extrapolated to none. r²SCAN+rVV10 (cutoff 510 eV) chose the structures. PBEsol (510 eV) and rev-vdW-DF2 (510 eV) relaxed those again wherever they give a value, with no wider search. All are on r²SCAN+rVV10's lattice. HSE06+D3(BJ) (510 eV) gives single points on r²SCAN+rVV10's structures. In the DFT code each final energy had a search for lower electronic states with collinear spins, which doesn't try every magnetic order. There is no spin–orbit, zero-point or thermal term, and no vibrations were calculated. The free atom is in each method's lowest state, which needn't be the real atom's.", "search": "The learned potentials PET-MAD-S v1.6.0 and PET-OMat-S v1.0.0 (with D3) and a third one relaxed 350 random, grown and altered starts, and any that split or came within 4.3 Å of its periodic image was dropped. r²SCAN+rVV10 at 450 eV on a 1×1 k-mesh shifted off Γ began to relax 15 of their low structures, and went on with 8, of which 3 had the full settings. A potential also chose some of the relaxations' steps, but every structure here ends on DFT's own forces (at most 0.06 eV/Å, or 0.08 in the other relaxed methods).", "definitions": "A cluster is heaped if an atom sits on top of others, or stands over 1.2 Å above one and clearly further from the slab, so an upright one counts. Any other is called flat, and can be tilted, puckered or even three-dimensional. Either may be a saddle. One under which a bond of the slab has parted counts apart, as reacted. Reactions, alloying and defects weren't searched for. But for their difference, the energies are of the lower of flat and heaped, and a positive binding is a gain.", "known_errors": "This method missed our own marks against measurements. In r²SCAN+rVV10, dimers' binding on metals had a median error of 47% (0.09 eV; always guessing the measured median gives 34%), too strong in 6 of 14, with the right sign in 10 of 11 changes over 0.1 eV. Lone atoms' binding, nearly all on metals, had a median error of 26% (0.53 eV; always guessing the measured median gives 15%), too strong in 21 of 26, with the right sign in 48 of 62 changes over 0.1 eV. Whether the flat cluster of six is the lower gave the observed wetting in 50 of 59 pairs, and wrongly said 'wets' in 9 and 'does not wet' in 0, while guessing that metals alone are wetted gets 50. No nitride, silica or passivated face was among these. A search of twice the effort from another seed, on 25 random pairs of this sort, ended over 0.1 eV lower for 8 of 129 structures and as much higher for 1 (by at most 1.2 eV, or 11% of that one's binding against free atoms). It found 6 forms that the first hadn't, and missed 3. With a denser mesh (and a metal one layer thicker) or a wider sheet, the binding per atom of 12 clusters of four against free atoms moved by at most 0.09 eV (2%). Heaped less flat moved by at most 0.11 eV (10% of its mean size), but for one case whose new search missed the lowest heap, by 2.0 eV.", "energies_eV": {"heaped less flat, for the whole cluster (positive if flat is lower)": {"r²SCAN+rVV10": 0.52, "PBEsol": 0.51, "HSE06+D3(BJ)": 0.47}, "binding per atom, against lone adatoms": {"r²SCAN+rVV10": -0.02, "PBEsol": 0.0, "rev-vdW-DF2": -0.02, "HSE06+D3(BJ)": -0.03}, "binding of the last atom, against a lone adatom": {"r²SCAN+rVV10": -0.05, "PBEsol": 0.01, "rev-vdW-DF2": -0.05, "HSE06+D3(BJ)": -0.07}, "energy per atom over the bulk metal": {"r²SCAN+rVV10": 0.63, "PBEsol": 0.61, "rev-vdW-DF2": 0.38}, "binding per atom, against free atoms": {"r²SCAN+rVV10": 1.05, "PBEsol": 0.97, "rev-vdW-DF2": 0.73, "HSE06+D3(BJ)": 1.01}}, "agreement_on_the_sign": {"heaped less flat, for the whole cluster (positive if flat is lower)": "all 3 methods agree", "binding per atom, against lone adatoms": "too close to tell, as a value is within 0.04 eV of zero"}, "changes_of_form": ["In rev-vdW-DF2 the heaped cluster became flat.", "Of the heaped structures that r²SCAN+rVV10 followed, 4 became flat. So the one that is given may be barely stable, or a saddle."], "structures_in_r²SCAN+rVV10": {"surface_cell_ang": [[10.56, 0.0], [-4.69, 8.77]], "flat": {"shape": "a line", "raised_atoms": 0, "distances_between_neighbours_ang": [2.92], "each_atom's_nearest_in_the_slab_ang": ["N 2.11", "N 2.11"], "heights_over_the_clean_slab's_highest_atom_but_H_ang": [1.68, 1.68], "largest_move_of_a_slab_atom_but_H_ang": 0.23, "bader_charge_e": -0.07, "atoms'_Hirshfeld_moments_muB": [0.0, 0.0], "moment_of_the_cell_muB": 0.0, "highest_filled_and_lowest_empty_level_on_the_mesh_from_the_vacuum_eV": [-4.76, -3.04], "binding_within_the_cluster_lifted_off_and_frozen_eV": 0.08, "binding_of_that_frozen_cluster_to_the_slab_eV": 2.03, "distance_to_its_periodic_image_ang": 8.1, "atoms_from_its_middle_ang": ["Zn -1.29 -0.69 0.00", "Zn 1.29 0.69 0.00"], "nearest_slab_atoms_ang": ["N 1.98 -0.45 -1.63", "N -0.74 -1.90 -1.63", "Al 0.45 2.43 -1.66", "Al -2.27 0.97 -1.66", "Al 0.32 -0.61 -2.51", "Al 3.08 0.86 -2.47", "Al -2.43 -2.08 -2.47", "N -0.57 1.06 -2.51", "N 2.15 2.51 -2.53", "N -3.28 -0.39 -2.53"]}, "heaped": {"shape": "a line", "raised_atoms": 1, "distances_between_neighbours_ang": [2.54], "each_atom's_nearest_in_the_slab_ang": ["N 3.58", "N 2.07"], "heights_over_the_clean_slab's_highest_atom_but_H_ang": [3.55, 1.67], "largest_move_of_a_slab_atom_but_H_ang": 0.27, "bader_charge_e": -0.01, "atoms'_Hirshfeld_moments_muB": [0.0, 0.0], "moment_of_the_cell_muB": 0.0, "highest_filled_and_lowest_empty_level_on_the_mesh_from_the_vacuum_eV": [-4.67, -2.67], "binding_within_the_cluster_lifted_off_and_frozen_eV": -0.01, "binding_of_that_frozen_cluster_to_the_slab_eV": 1.6, "distance_to_its_periodic_image_ang": 8.5, "atoms_from_its_middle_ang": ["Zn 0.56 -0.65 0.94", "Zn -0.56 0.65 -0.94"], "nearest_slab_atoms_ang": ["N -0.01 -0.47 -2.59", "Al -1.53 2.38 -2.54", "Al 1.08 0.83 -3.42", "Al -1.69 -0.65 -3.41", "N 0.15 2.48 -3.45", "N -2.55 1.03 -3.45"]}}, "states_in_HSE06+D3(BJ)": {"flat": {"moment_of_the_cell_muB": 0.0, "highest_filled_and_lowest_empty_level_on_the_mesh_from_the_vacuum_eV": [-4.83, -2.7]}, "heaped": {"moment_of_the_cell_muB": 0.0, "highest_filled_and_lowest_empty_level_on_the_mesh_from_the_vacuum_eV": [-4.74, -2.35]}, "clean slab": {"band_edges_from_the_vacuum_on_a_2x2_mesh_through_Gamma_eV": [-6.3, -2.43]}, "D3's_part_of_heaped_less_flat_which_can_jump_with_coordination_eV": 0.14}, "lone_adatom": {"binding_against_the_free_atom_eV": {"r²SCAN+rVV10": 1.08, "PBEsol": 0.97, "rev-vdW-DF2": 0.75, "HSE06+D3(BJ)": 1.04}, "in_r²SCAN+rVV10": {"each_atom's_nearest_in_the_slab_ang": ["N 2.07"], "heights_over_the_clean_slab's_highest_atom_but_H_ang": [1.65], "largest_move_of_a_slab_atom_but_H_ang": 0.24, "bader_charge_e": -0.03, "atoms'_Hirshfeld_moments_muB": [0.0], "moment_of_the_cell_muB": 0.0, "highest_filled_and_lowest_empty_level_on_the_mesh_from_the_vacuum_eV": [-5.11, -2.68]}}, "free_atom's_unpaired_electrons": {"r²SCAN+rVV10": 0.0, "PBEsol": 0.0, "rev-vdW-DF2": 0.0, "HSE06+D3(BJ)": 0.0}, "bulk_metal_cohesive_energy_eV": {"r²SCAN+rVV10": 1.69, "PBEsol": 1.58, "rev-vdW-DF2": 1.1}, "clean_slab_in_r²SCAN+rVV10": {"band_edges_from_the_vacuum_on_a_2x2_mesh_through_Gamma_eV": [-5.83, -2.68]}, "run_times": ["relaxations with a learned potential, and not DFT, 5 runs (97 to 98 atoms): 1 to 11 s each on one shared H100.", "search for a cluster's structures on the learned potential PET-MAD-S v1.6.0, 2 runs (97 to 98 atoms): 105 to 295 s each on 8 vCPUs (Intel Xeon).", "search for a cluster's structures on the learned potential PET-OMat-S v1.0.0, 2 runs (97 to 98 atoms): 83 to 331 s each on 8 vCPUs (Intel Xeon).", "r²SCAN+rVV10 points of a first look at a cluster, in the DFT code, 5 runs (97 to 98 atoms): 30 to 78 s each on 8 vCPUs (AMD EPYC, AMD EPYC 9755, Intel Xeon).", "r²SCAN+rVV10 points of a first look at a cluster (first steps chosen on PET-MAD-S v1.6.0, corrected to them), in the DFT code, 8 runs (97 to 98 atoms): 36 to 150 s each on 8 vCPUs (AMD EPYC, AMD EPYC 9755, Intel Xeon).", "r²SCAN+rVV10 points of a first look at a cluster (first steps chosen on PET-OMat-S v1.0.0, corrected to them), in the DFT code, 10 runs (97 to 98 atoms): 34 to 140 s each on 8 vCPUs (AMD EPYC, AMD EPYC 9755, Intel Xeon).", "r²SCAN+rVV10 points that relax a cluster (first steps chosen on PET-MAD-S v1.6.0, corrected to them), in the DFT code, 2 runs (98 atoms): 63 to 145 s each on 8 vCPUs (AMD EPYC, Intel Xeon).", "r²SCAN+rVV10 points that relax a cluster, in the DFT code, 2 runs (97 to 98 atoms): 22 to 52 s each on 8 vCPUs (Intel Xeon).", "r²SCAN+rVV10 points that relax a cluster (first steps chosen on PET-OMat-S v1.0.0, corrected to them), in the DFT code, 4 runs (98 atoms): 30 to 209 s each on 8 vCPUs (AMD EPYC, Intel Xeon).", "r²SCAN+rVV10 points that relax a cluster, with the search for lower states (first steps chosen on PET-OMat-S v1.0.0, corrected to them), in the DFT code, 2 runs (98 atoms): 168 to 216 s each on 16 vCPUs (AMD EPYC, Intel Xeon).", "r²SCAN+rVV10 points that relax a cluster, with the search for lower states, in the DFT code, 2 runs (97 to 98 atoms): 132 to 144 s each on 16 vCPUs (Intel Xeon).", "PBEsol points that relax a cluster, with the search for lower states (first steps chosen on PET-OMat-S v1.0.0, corrected to them), in the DFT code, 2 runs (98 atoms): 69 to 112 s each on 16 vCPUs (Intel Xeon).", "rev-vdW-DF2 points that relax a cluster, with the search for lower states (first steps chosen on PET-OMat-S v1.0.0, corrected to them), in the DFT code, 2 runs (98 atoms): 117 to 347 s each on 16 vCPUs (AMD EPYC, Intel Xeon).", "HSE06+D3(BJ) single point of a cluster on its slab, with the search for lower states, in the DFT code, 3 runs (97 to 98 atoms): 433 to 1,061 s each on 32 vCPUs (Intel Xeon).", "r²SCAN+rVV10 single points of a cluster lifted off its slab, with the search for lower states, in the DFT code, 2 runs (2 atoms): 34 to 39 s each on 8 vCPUs (AMD EPYC).", "r²SCAN+rVV10 relaxation of a clean slab (96 atoms): 105 s on 16 vCPUs (AMD EPYC).", "test of whether clusters break a slab's bonds, on the learned potential PET-MAD-S v1.6.0 (100 atoms): 103 s on 4 vCPUs (Intel Xeon).", "test of whether clusters break a slab's bonds, on the learned potential PET-OMat-S v1.0.0 (100 atoms): 87 s on 4 vCPUs (Intel Xeon).", "drawing of a cluster's random starts, 14 runs (97 to 102 atoms): 2 to 3 s each on 4 vCPUs (Intel Xeon).", "PBEsol relaxation of a clean slab, 2 runs (96 atoms): 12 to 35 s each on 16 vCPUs (AMD EPYC).", "PBEsol points that relax a cluster, with the search for lower states, in the DFT code (97 atoms): 70 s on 16 vCPUs (Intel Xeon).", "rev-vdW-DF2 relaxation of a clean slab, 2 runs (96 atoms): 19 to 56 s each on 16 vCPUs (AMD EPYC).", "rev-vdW-DF2 points that relax a cluster, with the search for lower states, in the DFT code (97 atoms): 85 s on 16 vCPUs (Intel Xeon).", "r²SCAN+rVV10 single point of a clean slab, with the search for lower states, in the DFT code (96 atoms): 53 s on 16 vCPUs (AMD EPYC).", "r²SCAN+rVV10 states of a free atom in the DFT code (1 atoms): 29 s on 8 vCPUs (AMD EPYC).", "r²SCAN+rVV10 relaxation of a bulk metal in the DFT code (2 atoms): 12 s on 8 vCPUs (AMD EPYC).", "r²SCAN+rVV10 single point of a clean slab, for its band edges, in the DFT code (96 atoms): 10 s on one H200.", "PBEsol single point of a clean slab, with the search for lower states, in the DFT code (96 atoms): 61 s on 16 vCPUs (AMD EPYC).", "PBEsol states of a free atom in the DFT code (1 atoms): 13 s on 8 vCPUs (AMD EPYC).", "PBEsol relaxation of a bulk metal in the DFT code (2 atoms): 9 s on 8 vCPUs (AMD EPYC).", "rev-vdW-DF2 single point of a clean slab, with the search for lower states, in the DFT code (96 atoms): 62 s on 16 vCPUs (AMD EPYC).", "rev-vdW-DF2 states of a free atom in the DFT code (1 atoms): 20 s on 8 vCPUs (AMD EPYC).", "rev-vdW-DF2 relaxation of a bulk metal in the DFT code (2 atoms): 12 s on 8 vCPUs (AMD EPYC).", "HSE06+D3(BJ) single point of a clean slab, with the search for lower states, in the DFT code (96 atoms): 27 s on one H200.", "HSE06+D3(BJ) states of a free atom in the DFT code (1 atoms): 50 s on 8 vCPUs (AMD EPYC).", "HSE06+D3(BJ) single point of a clean slab, for its band edges, in the DFT code (96 atoms): 9 s on one H100."]}